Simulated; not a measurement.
{"reaction": "HF + SiH(OSiH3)3 → H2 + SiF(OSiH3)3", "site": "SiH(OSiH3)3 stands for a hydride. The surface is silica.", "what": "Exchange. It breaks H–F and Si–H, and makes H–H and Si–F.", "about": "In area-selective deposition, unwanted growth often starts at a few sites or flaws of the surface that should stay bare. This is one first reaction at such a site, of a precursor, a fragment of one, an inhibitor, a co-reactant or a by-product. The second reactant is a small molecule that stands for one site of a surface, and its other groups only cap the bonds that would go on into the solid. It's free in the gas, so it lacks the solid's stiffness, crowding and neighbouring sites, and a cap that bends round and binds can set a value or a trend. Each molecule is taken as a monomer, though some dimerise, as many of Al's do. The entropies and rates are those of two free molecules, so they don't give a chance of sticking to a surface. The reaction was listed by rule, so the same pair may react faster in another way, and its molecules may never have been made. A complex may be held by a cap, and needn't be the lowest. Formulas show which atoms were joined at the start, and no multiple bonds.", "method": {"program": "PySCF 2.15.1, in Gaussian basis sets with density fitting. Elements beyond Kr have scalar-relativistic core potentials, and lighter ones no relativity.", "search": "The learned potential OrbMol-v2 searched each molecule's shapes, conformers and spins. It sought the path from random guesses with the bonds half made, and by drawing the free molecules together, and followed each saddle down on both sides. Isomers of one complex are taken to interconvert freely.", "structures": "The lowest few forms of each molecule and the lowest path's saddles were relaxed in ωB97X-D3(BJ), in def2-TZVP with def2-SVP on C and H. So were that path's intermediates, and the reactants' complex and the deepest one where the potential binds them by over 34 kJ/mol, in one whole spin. That functional also gave the harmonic vibrations (by finite differences), the dipoles, the Mayer bond orders and the Hirshfeld charges, whose free atoms are spherical, spin-restricted Hartree–Fock ones.", "energies": "Single points on those structures in def2-TZVPD, with no counterpoise correction. ωB97M-V is the main method, and each molecule has the spin that is lowest in it. Open shells are unrestricted, and so is a singlet saddle, pair's complex or molecule with a partly filled d shell, where ωB97X-D3(BJ) finds that lower. Those states were tested for stability only in that functional, from which the others start. The d⁰ molecules of Cr, Ru and Os were tested too, unless a doubt says otherwise, but are taken as open shells only where all four functionals prefer that by 8 kJ/mol or more, since exact exchange favours it. Other singlet molecules are restricted and untested. r²SCAN has no exact exchange, and usually puts barriers too low. Spin–orbit coupling is left out, but for the levels of free O, OH and halogen atoms, which are from separate first-order PBE0 runs in our DFT code.", "CCSD(T)": "On restricted Hartree–Fock orbitals with a frozen core, in def2-TZVPP, plus MP2's change on going to def2-QZVPP. It isn't extrapolated to a complete basis. Transition metals' outer s and p shells, and the d shells of Ga to Br and In to I, are correlated in these valence bases with no counterpoise correction, which overbinds their saddles and complexes (by up to 26 kJ/mol, or 39%, in a few tests in MP2).", "thermal_terms": "Ideal gases at 1 bar, of rigid rotors with unscaled harmonic vibrations, each in one conformer. The entropy of modes under about 100 cm⁻¹ is damped by Grimme's formula. All the methods share these terms.", "rates": "Transition-state theory from the free reactants over each saddle, with Eckart's tunnelling. That is in series with their meeting, as hard spheres 5 Å across, and with the products' parting, by detailed balance with such a meeting (or for a single product, with its falling apart at kT/h). They're forward rates, in the limit of high pressure, with any complex in a steady state. An error of 10 kJ/mol changes one eightfold at 300 °C. The shared entropies' error can be tenfold too, and isn't in the spread."}, "known_errors": ["Against measurements on small molecules, ωB97M-V missed three of our five marks. Its reaction enthalpies are off by 7 kJ/mol on average (8%) in 27 cases with no transition metal, which passed, and by 20 (24%) in 14 with one, which missed. Its 16 rates of abstraction are off threefold on average, which passed. Its 12 other rates are off twentyfold, and their changes between like cases by 106%, which missed. The worst are its only two of transition metals: Ti(NMe2)4 with NH3 is ten million times too slow, for no known reason, and Fe(CO)4 with H2, which changes spin, 20,000 times too fast. Its 20 activation energies are off by 7 kJ/mol (42%), which missed. In that order CCSD(T), which lacks that Ti case, is off by 6%, 16%, elevenfold, eightfold and 21%. Four more cases have no calculated rate. Nearly all the rates are of silanes and germanes, and none is of Mo, W, Ru, Rh or Ir, nor of an exchange between centres, a silylation, an addition to an oxo or a transfer of O.", "In 47 random cases with a rate, most of them small, a separate search from other random starts gave one over ten times higher in 1 (2%), by 300,000 times, and over ten times lower in 2.", "DFT refines only the potential's lowest saddle for a stage, unless that fails. ", "No site's model was checked against a measurement on a surface. So a small difference between two sites may be chance."], "molecules": {"HF": {"spin": "singlet", "reacting_bonds": ["H–F 0.93 Å, order 0.97"], "dipole_D": 1.9, "symmetry_number": 1}, "SiH(OSiH3)3": {"spin": "singlet", "reacting_bonds": ["Si–H 1.47 Å, order 0.97"], "charges_e": ["Si +0.56"], "dipole_D": 0.9, "symmetry_number": 3}, "H2": {"spin": "singlet", "reacting_bonds": ["H–H 0.76 Å, order 1.00"], "dipole_D": 0.0, "symmetry_number": 2}, "SiF(OSiH3)3": {"spin": "singlet", "reacting_bonds": ["Si–F 1.58 Å, order 1.22"], "charges_e": ["Si +0.63"], "dipole_D": 2.32, "symmetry_number": 3}}, "reaction_enthalpy_at_298_K_kJ_mol": {"ωB97M-V": -145.6, "PW6B95-D3(BJ)": -144.8, "PBE0-D3(BJ)": -137.8, "r²SCAN-D4": -154.6, "CCSD(T)": -146.5, "range": "16.8 kJ/mol, 12% of their mean size", "signs": "agree"}, "of_which_zero_point_kJ_mol": -13.1, "reaction_entropy_at_298_K_J_mol_K": -21.4, "ωB97M-V_reaction_free_energy_at_1_bar_kJ_mol": {"100 °C": -137.6, "200 °C": -135.6, "300 °C": -133.7, "400 °C": -132.0}, "paths": [{"whole_spin": "singlet", "tries": 224, "path": "The lowest found. A lower one may exist.", "stages": [{"saddle_between": "the reactants' complex and the products' complex, by descents on the potential, whose saddle is like this one", "imaginary_mode_cm-1": "944i", "enthalpy_over_the_free_reactants_at_298_K_kJ_mol": {"ωB97M-V": 108.9, "PW6B95-D3(BJ)": 109.6, "PBE0-D3(BJ)": 106.7, "r²SCAN-D4": 90.2, "CCSD(T)": 122.3, "range": "32.1 kJ/mol, 30% of their mean size", "signs": "agree"}, "of_which_zero_point_kJ_mol": 0.3, "entropy_at_298_K_J_mol_K": -145.2, "parting": ["H–F 1.24 Å, order 0.30", "Si–H 1.69 Å, order 0.47"], "forming": ["H–H 0.94 Å, order 0.48", "Si–F 2.03 Å, order 0.46"], "other_bonds_between_the_two": ["H–Si 1.79 Å, order 0.21"], "charge_on_the_first_reactants_atoms_e": -0.07, "structure_Å": "F 0.00 0.00 0.00; H -0.42 -1.15 0.20; Si -0.48 0.60 -2.81; H -1.83 0.74 -2.21; H 0.40 1.71 -2.37; H -0.58 0.61 -4.29; O 0.18 -0.86 -2.40; Si 0.77 -1.54 -1.07; H -0.41 -2.07 0.01; O 0.95 -3.11 -1.44; Si 2.24 -4.14 -1.42; H 1.77 -5.45 -1.95; H 2.73 -4.32 -0.02; H 3.34 -3.62 -2.26; O 2.23 -1.12 -0.51; Si 2.87 0.20 0.27; H 4.34 0.01 0.22; H 2.42 0.23 1.68; H 2.50 1.45 -0.43"}]}], "rates": {"°C": [100, 200, 300, 400], "log10_rate_constant_cm3_per_molecule_and_s": {"ωB97M-V": [-28.9, -25.6, -23.3, -21.7], "PW6B95-D3(BJ)": [-29.0, -25.6, -23.4, -21.8], "PBE0-D3(BJ)": [-28.6, -25.3, -23.1, -21.5], "r²SCAN-D4": [-26.3, -23.5, -21.6, -20.3], "CCSD(T)": [-30.8, -27.0, -24.5, -22.7], "range": [4.5, 3.5, 2.9, 2.4]}, "ωB97M-V_log10_chance_per_collision": [-19.6, -16.3, -14.1, -12.6], "ωB97M-V_limited_at_300_°C_by": "a saddle", "ωB97M-V_tunnelling_factor_at_the_highest_saddle": [1.9, 1.4, 1.3, 1.2]}, "run_times": ["search over shapes, conformers and spins, with the learned potential OrbMol-v2, 4 runs (2 to 17 atoms): 12 to 73 s each on 4 vCPUs (AMD EPYC, Intel Xeon).", "ωB97X-D3(BJ) relaxations and vibrations, and single points in four functionals, in PySCF, 2 runs (2 atoms): 8 to 10 s each on 4 vCPUs (AMD EPYC).", "ωB97X-D3(BJ) relaxations and vibrations, and single points in four functionals, in PySCF (17 atoms): 1,118 s on 8 vCPUs (AMD EPYC).", "ωB97X-D3(BJ) relaxations and vibrations, and single points in four functionals, in PySCF (17 atoms): 857 s on 16 vCPUs (AMD EPYC).", "search for a reaction's path, with the learned potential OrbMol-v2, 2 runs (19 atoms): 492 to 524 s each on 16 vCPUs (AMD EPYC).", "ωB97X-D3(BJ) saddle search and vibrations, and single points in four functionals, in PySCF (19 atoms): 866 s on 16 vCPUs (AMD EPYC).", "CCSD(T) in a triple-zeta basis, and MP2 in that and a quadruple-zeta one, in PySCF, 2 runs (17 to 19 atoms): 2,596 to 2,628 s each on 32 vCPUs (AMD EPYC).", "CCSD(T) in a triple-zeta basis, and MP2 in that and a quadruple-zeta one, in PySCF, 2 runs (2 atoms): 4 s each on 4 vCPUs (AMD EPYC).", "CCSD(T) in a triple-zeta basis, and MP2 in that and a quadruple-zeta one, in PySCF (17 atoms): 1,438 s on 16 vCPUs (AMD EPYC)."]}